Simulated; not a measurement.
{"formula": "AlSe", "space_group": "R-3m", "property": "effective masses", "method": {"name": "r²SCAN+rVV10 without spin–orbit coupling or phonons, as the bare bands' conductivity masses, averaged over each edge's carriers at 300 K", "program": "The DFT code and BoltzTraP2 26.3.1", "known_error": "In our tests against HSE06 with spin–orbit coupling, r²SCAN's mean masses were 8% off for the electrons of 12 semiconductors and 13% off for the holes of nine, which were mostly too light."}, "notes": ["A carrier's mass is the harmonic mean over directions.", "The distance to the next band is the least at one k-point, among the states within 0.1 eV of the edge.", "Coordinates of k are in the reciprocal axes of the conventional cell.", "The remaining notes are on the crystal's structure and ground state.", "The gap in r²SCAN+rVV10 is typically 20 to 30% too narrow, by our tests."], "caution": "The crystal's structure or ground state is in some doubt; see the notes after the results.", "values": {"electron_mass_mₑ": 0.45, "electron_masses_by_direction_mₑ": {"in the ab plane": 0.51, "along c": 0.37}, "electron_density_of_states_mass_mₑ": 1.1, "effective_density_of_conduction_states_at_300_K_per_cm3": 2.7e+19, "conduction_bottom_at": "zone-boundary point k = (0, 0.5, 1)", "distance_to_the_next_conduction_band_eV": 1.15, "hole_mass_mₑ": 0.54, "hole_masses_by_direction_mₑ": {"in the ab plane": 3.1, "along c": 0.2}, "hole_density_of_states_mass_mₑ": 1.4, "effective_density_of_valence_states_at_300_K_per_cm3": 4.1e+19, "valence_top_at": "zone-boundary point k = (0, 0, 1.5)", "distance_to_the_next_valence_band_eV": 1.49}, "structure": {"cell": {"a": 3.758, "c": 24.601}, "sites": [["Al", "6c", 0, 0, 0.0522], ["Se", "6c", 0, 0, 0.2348]], "relaxed_in": "r²SCAN+rVV10", "starting_structure": "a guess, made by putting other elements into a known structure and scaling its cell"}, "ground_state": {"method": "r²SCAN+rVV10", "program": "dft", "energy_above_hull_meV_per_atom": 17, "magnetic_order": "none"}, "notes_on_the_results": {"notes": ["The remaining notes are on the crystal's structure and ground state.", "The crystal's relaxation moved far from the starting structure.", "Another structure of this formula, one built by analogy with a form of GaSe, in space group R3m, lies 5 meV per atom below the crystal."]}, "run_times": {"this_property": ["r²SCAN+rVV10 single point with band energies, 6 runs (4 atoms, 100 k-points): from 5 s (bands at 66 k-points) to 11 s (bands at 254 k-points) on 4 vCPUs (AMD EPYC), summing to 49 s.", "BoltzTraP2, band interpolation and Boltzmann transport (4 atoms, 2 bands, 676 irreducible k-points): 38 s on 4 vCPUs (AMD EPYC).", "Together these used 5.8 vCPU-minutes."]}}